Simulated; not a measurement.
{"material": "Fd-3m HfW₂(110) on F-43m ZnS(110)", "family": "metals on semiconductors and insulators", "design": {"substrate": "ZnS", "film": "HfW2", "fit": 1}, "method": "One abrupt interface between two stoichiometric slabs in vacuum, at 0 K, with the film strained to the substrate. Indices are on the axes of each space group's standard setting. Each crystal was relaxed beforehand in r²SCAN+rVV10 in VASP. The learned potential PET-MAD ranked its faces and endings, and with D3 chose the arrangement, and but for magnetic metals and some other magnets set the film's thinning and inner displacements and each slab's far face, which DFT holds as they are. r²SCAN+rVV10 in our DFT code (PAW, 480 eV, dipole correction) relaxed up to 6 Å on each side of the interface, and the same atoms of each slab alone, for up to three pairs of endings. The values are those of the pair with the highest work of separation less the cost of its two cuts, which is the potential's less what the bare slabs gain in DFT. Band edges are those of the unstrained bulk crystals in HSE06, plus any spin–orbit shift from r²SCAN in VASP, lined up by the atoms' potentials in each slab's middle, and followed to the interface along any field there.", "check_against_measurements": {"summary": "The barriers were compared with published measurements on 249 pairs, whatever face was measured and with a pair's two barriers related by its measured gap, and were 0.45 eV off for electrons and 0.53 for holes (root mean square), with the largest misses on wide gaps. Their differences between two substrates under one metal beat predicting none, though for electrons only narrowly without the gaps of over 5 eV, but those between two metals on one substrate didn't: they were 0.44 eV off against 0.38, though 70% of those measured at 0.2 eV or more had the right sign. The works were compared with those of 62 pairs, mostly from liquid drops on ceramics or glass and then raised by 28% (the median by which the solid metals' calculated surface energies exceed their liquids' measured surface tensions), and were 0.76 J/m² too high on average, most of all on nitrides, SiC and diamond, and their differences were worse than predicting none (1.04 against 0.54 J/m²). The dipole is unchecked. Where two metals' barriers were calculated to differ by 0.65 eV or more, the measured difference was typically a third of that, so a ranking of metals is the calculation's, and may not hold in real contacts. The 25 electron barriers that were calculated at 0.6 eV or less, with 1.5 eV or more for holes, were 0.5 eV too low on average. About a fifth of the library was added after this comparison: most of its magnets, ordered alloys and semimetals, every crystal of over 24 atoms, and those with Pr, Nd or a noble gas. Eleven electron barriers with those metals, seven of them Cr's, were then 0.77 eV off, or 0.43 without Cr on BN, which was 2.2 eV too low. Three more were stopped unfinished.", "properties": {"electron barrier": {"bar": "missed, with an error in a change of substrate of 0.63 eV, against a bar of 0.40 and 1.31 for predicting no change", "least_change_taken_as_resolved": "0.65 eV"}, "hole barrier": {"bar": "missed, with an error in a change of substrate of 0.80 eV, against a bar of 0.40 and 1.71 for predicting no change", "least_change_taken_as_resolved": "0.8 eV"}}, "failed": {"a barrier's change between two metals on one substrate": "an error of 0.44 eV, against a bar of 0.40 and 0.38 for predicting no change", "work of separation": "an error in a change of 1.04 J/m², against a bar of 0.45 and 0.54 for predicting no change"}}, "known_limit": "Against measurements of liquid metals on crystals with a gap, this method's works of separation did worse than predicting no change. They are those of ideal, clean faces, and can be many times the measured ones, above all on diamond, SiC and nitrides. Our DFT code often warns that a k-mesh, which is shifted off Γ, lacks the crystal's symmetry. For 107 bulk crystals with that warning, the HSE06 gaps were within 0.1 eV of VASP's. Its effect on the slabs is untested.", "warnings": ["Nothing tests how far the two crystals would react in time, or whether this interface could be grown. Other faces, endings or oxygen contents can give very different values."], "caution": "Some of these results are doubtful; see the notes after them.", "substrate": {"formula": "ZnS", "space_group": "F-43m", "lattice_lengths_A": [5.37, 5.37, 5.37], "face": "(110)", "cells_in_the_ending": 1, "outer_planes_before_relaxing": "ZnS, ZnS at 1.9 Å", "on_the_relaxed_bare_face": "each element's outermost atom lies at a depth of 0.0 Å for S and 0.6 Å for Zn", "hse06_gap_eV": 3.4, "r2scan_rvv10_gap_without_spin_orbit_coupling_eV": 2.7, "spin_orbit_coupling_included": true, "bare_ionisation_energy_eV": 6.79, "bare_electron_affinity_eV": 3.39}, "film": {"formula": "HfW2", "space_group": "Fd-3m", "lattice_lengths_A": [7.558, 7.558, 7.558], "face": "(110)", "cells_in_the_ending": 1, "outer_planes_before_relaxing": "W, Hf₂W₂ at 1.3 Å, W₂ at 2.7 Å (the cut goes through a plane of W₂, and leaves it partly filled, with W)", "on_the_relaxed_bare_face": "each element's outermost atom lies at a depth of 0.0 Å for W and 1.2 Å for Hf", "note": "The lattice lengths are the unstrained crystal's, and the bare levels the strained film's.", "bare_work_function_eV": 4.15}, "fit": "1 cell of HfW₂(110) on 2 of ZnS(110), with [1-10] along [001], in 40.8 Å² and 70 atoms; the film is strained by +0.5% and +0.5% in the plane and −0.2% along its normal", "values": {"electron_barrier_eV": 0.81, "hole_barrier_eV": 2.59, "work_of_separation_J_per_m2": 2.76, "shortest_distance_across_A": 2.34, "interface_dipole_eV": -0.05}, "standard_errors": {"work_of_separation_J_per_m2": 0.03, "electron_barrier_eV": 0.04, "hole_barrier_eV": 0.04, "interface_dipole_eV": 0.06, "shortest_distance_across_A": 0.04}, "definitions": {"electron_barrier_eV": "The substrate's conduction edge less the Fermi level.", "hole_barrier_eV": "The Fermi level less the substrate's valence edge.", "work_of_separation_J_per_m2": "The energy to part the interface into two relaxed slabs, with the film still strained.", "shortest_distance_across_A": "The shortest distance between an atom of the substrate and one of the film.", "interface_dipole_eV": "How far joining raises the film's levels against the substrate's, from where a common vacuum level puts them.", "standard_errors": "Rough allowances for tied endings, a field in a slab, charge in r²SCAN's bands or a semimetal's gap on the k-mesh. They aren't statistical, and leave out the method's own error."}, "search": ["the learned potential PET-MAD, with D3's dispersion, relaxed 30 placings of 3 pairs of endings, and has a work of separation of 2.73 J/m² for this one", "ZnS ends, before relaxing and in one cell of its face, in ZnS, ZnS at 1.9 Å", "HfW₂ ends, before relaxing and in one cell of its face, in W, Hf₂W₂ at 1.3 Å, W₂ at 2.7 Å (the cut goes through a plane of W₂, and leaves it partly filled, with W)"], "other_endings": ["in the same DFT with HfW₂ ending in Hf₂W₂, W₂ at 1.3 Å, Hf₂W₂ at 2.7 Å, which ranks 0.05 J/m² behind: electron barrier 0.74 eV, hole barrier 2.66 eV, dipole +0.06 eV and work of separation 2.70 J/m², with a bare work function of 4.19 eV for HfW₂ and W–S nearest across (its joined cell's furthest atom, of Zn, moved 1.10 Å; less sure, for the start of a reaction or of mixing)", "in the same DFT with HfW₂ ending in W₂, Hf₂W₂ at 1.3 Å, W₂ at 2.7 Å, which ranks 0.77 J/m² behind: electron barrier 1.53 eV, hole barrier 1.87 eV, dipole −1.19 eV and work of separation 2.00 J/m², with a bare work function of 3.73 eV for HfW₂ and W–S nearest across (its joined cell's furthest atom, of Zn, moved 0.67 Å)", "another pair of endings ties with the first, in this ranking or in the potential's alone, so its values could have come first"], "bonding": "shortest distance across 2.34 Å (W–S, the film's atom first); contacts within 1.17 times their covalent radii and 0.7 Å of both atoms' shortest: W–S 9.8 per nm² at 2.34–2.64 Å, W–Zn 17.2 per nm² at 2.66–2.98 Å, Hf–S 7.4 per nm² at 2.69–2.94 Å, Hf–Zn 9.8 per nm² at 2.79–3.21 Å", "structure": {"cell_A": [[0.0, 5.37, 0.0], [-7.595, 0.0, 0.0], [0.0, 0.0, 44.8]], "symbols": "Zn S Zn S Zn S Zn S Zn S Zn S Zn S Zn S Zn S Zn S Zn S Zn S Zn S Zn S Zn S Zn S Zn S Zn S Zn S Zn S W Hf Hf W W W W Hf Hf W W W W Hf Hf W W W W Hf Hf W W W W Hf Hf W W W", "substrate_atoms": 40, "positions_from_the_learned_potential_A": [[-1.9, 3.07, 7.48], [-0.0, 4.12, 6.91], [-3.8, 5.37, 8.85], [-1.9, 1.34, 8.95], [-1.9, 2.7, 10.86], [-3.8, 4.05, 10.81], [-0.0, 5.37, 12.73], [-1.9, 1.34, 12.73], [-1.9, 2.69, 14.63], [-0.0, 4.03, 14.63], [-3.8, 0.0, 16.53], [-1.9, 1.34, 16.53], [-1.9, 2.69, 18.42], [-3.8, 4.03, 18.42], [-3.76, 0.04, 20.27], [-1.88, 1.37, 20.35], [-1.8, 2.68, 22.27], [-3.79, 3.95, 22.1], [-4.27, 4.8, 24.13], [-1.61, 1.05, 24.06], [-5.7, 3.07, 7.48], [-3.8, 4.12, 6.91], [-7.59, 5.37, 8.85], [-5.7, 1.34, 8.95], [-5.7, 2.7, 10.86], [-7.59, 4.05, 10.81], [-3.8, 5.37, 12.73], [-5.7, 1.34, 12.73], [-5.7, 2.69, 14.63], [-3.8, 4.03, 14.63], [0.0, 0.0, 16.53], [-5.7, 1.34, 16.53], [-5.7, 2.69, 18.42], [0.0, 4.03, 18.42], [-0.04, 5.34, 20.35], [-5.72, 1.28, 20.3], [-5.77, 2.75, 22.0], [-7.58, 4.12, 22.34], [-7.44, 4.68, 24.77], [-6.0, 2.06, 24.3], [-3.41, 2.09, 37.89], [-0.67, 2.1, 36.7], [-2.58, 4.78, 36.71], [-5.36, 0.73, 36.81], [-5.36, 3.46, 36.82], [-7.24, 4.78, 35.62], [-3.43, 2.09, 35.44], [-4.43, 4.78, 34.18], [-6.29, 2.09, 34.2], [-1.52, 3.45, 34.15], [-1.52, 0.74, 34.15], [-3.44, 2.09, 32.81], [-7.24, 4.78, 32.82], [-0.6, 2.09, 31.5], [-2.5, 4.78, 31.5], [-5.35, 0.75, 31.5], [-5.35, 3.44, 31.5], [-7.24, 4.78, 30.16], [-3.44, 2.09, 30.16], [-4.4, 4.78, 28.83], [-6.28, 2.09, 28.81], [-1.53, 3.44, 28.83], [-1.53, 0.75, 28.82], [-3.4, 2.1, 27.49], [-7.27, 4.78, 27.42], [-0.56, 2.1, 26.2], [-2.5, 4.76, 26.29], [-5.34, 0.72, 26.19], [-5.38, 3.5, 26.21], [-3.5, 2.15, 24.95]], "relaxed_positions_A": [[-1.9, 3.07, 7.48], [-0.0, 4.12, 6.91], [-3.8, 5.37, 8.85], [-1.9, 1.34, 8.95], [-1.9, 2.7, 10.86], [-3.8, 4.05, 10.81], [0.0, 5.37, 12.73], [-1.9, 1.34, 12.73], [-1.9, 2.69, 14.63], [0.0, 4.03, 14.63], [-3.8, 0.0, 16.53], [-1.9, 1.34, 16.53], [-1.9, 2.69, 18.42], [-3.8, 4.03, 18.42], [-3.78, 0.04, 20.29], [-1.89, 1.36, 20.33], [-1.82, 2.67, 22.27], [-3.8, 3.96, 22.09], [-4.24, 4.77, 24.16], [-1.61, 1.0, 24.04], [-5.7, 3.07, 7.48], [-3.8, 4.12, 6.91], [-7.59, 5.37, 8.85], [-5.7, 1.34, 8.95], [-5.7, 2.7, 10.86], [-7.59, 4.05, 10.81], [-3.8, 5.37, 12.73], [-5.7, 1.34, 12.73], [-5.7, 2.69, 14.63], [-3.8, 4.03, 14.63], [0.0, 0.0, 16.53], [-5.7, 1.34, 16.53], [-5.7, 2.69, 18.42], [0.0, 4.03, 18.42], [-0.05, 5.33, 20.36], [-5.73, 1.29, 20.3], [-5.79, 2.76, 22.03], [-7.61, 4.1, 22.32], [-7.46, 4.69, 24.83], [-5.98, 2.08, 24.32], [-3.38, 2.13, 37.93], [-0.63, 2.13, 36.74], [-2.55, 4.81, 36.75], [-5.33, 0.76, 36.85], [-5.32, 3.49, 36.86], [-7.2, 4.81, 35.66], [-3.4, 2.13, 35.47], [-4.4, 4.81, 34.21], [-6.26, 2.13, 34.24], [-1.49, 3.48, 34.19], [-1.49, 0.77, 34.19], [-3.41, 2.13, 32.85], [-7.2, 4.81, 32.86], [-0.57, 2.13, 31.54], [-2.46, 4.81, 31.54], [-5.31, 0.78, 31.54], [-5.31, 3.47, 31.54], [-7.22, 4.81, 30.21], [-3.42, 2.13, 30.2], [-4.39, 4.81, 28.87], [-6.25, 2.13, 28.85], [-1.52, 3.47, 28.87], [-1.51, 0.78, 28.87], [-3.41, 2.12, 27.51], [-7.24, 4.82, 27.49], [-0.55, 2.12, 26.25], [-2.5, 4.78, 26.34], [-5.34, 0.73, 26.19], [-5.38, 3.51, 26.22], [-3.43, 2.14, 24.99]], "largest_force_eV_per_A": 0.053}, "notes_on_the_results": {"warnings": ["The crystals have begun to react or mix, and the values include that. These atoms have lost at least half of their shortest bonds to their own crystal, and are bonded to the other: 1 Zn of ZnS (from S to W) and 1 S of ZnS (from Zn to W)."]}, "run_times": ["structure search with the learned potential PET-MAD and D3 (70 atoms): 132 s on 16 vCPUs (AMD EPYC).", "r²SCAN+rVV10 potentials and edges of a bulk crystal in our DFT code (2 atoms): 4 s on 16 vCPUs (AMD EPYC).", "HSE06 band edges of a bulk crystal in our DFT code (2 atoms): 9 s on 16 vCPUs (Intel Xeon).", "r²SCAN+rVV10 relaxation of a slab in our DFT code, 7 runs (30 to 70 atoms): 48 to 823 s each on 16 vCPUs (Intel Xeon).", "r²SCAN+rVV10 single point of a slab in our DFT code, 7 runs (30 to 70 atoms): 43 to 258 s each on 16 vCPUs (Intel Xeon)."]}